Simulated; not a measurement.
{"formula": "ZrNi5Si", "space_group": "P4/mmm", "property": "plasma frequency and Fermi velocity", "method": {"name": "r²SCAN", "program": "The DFT code and BoltzTraP2 26.3.1", "known_error": "In our tests on 28 metals, its plasma frequencies missed the measured ones by 13% in the median and were mostly too high, most of all in the magnets Fe and FeSn, at 1.7 and 2.6 times the measured."}, "notes": ["BoltzTraP2 interpolated the bands from 220 irreducible k-points. The sums over the Fermi surface are at 300 K, without spin–orbit coupling. The plasma frequency is Drude's, unscreened. All electrons are taken to have one mean free path λ, which isn't calculated. Correlations that make electrons heavier are left out."], "structure": {"cell": {"a": 3.714, "c": 6.37}, "sites": [["Zr", "1a", 0, 0, 0], ["Ni", "1c", 0.5, 0.5, 0], ["Ni", "4i", 0, 0.5, 0.2925], ["Si", "1d", 0.5, 0.5, 0.5]], "relaxed_in": "r²SCAN", "starting_structure": "a guess, made by putting other elements into a known structure and scaling its cell"}, "values": {"plasma_frequency_eV": 2.74, "rms_fermi_velocity_1e5_m_per_s": 3.58, "resistivity_times_mean_free_path_1e-16_ohm_m2": 30.5, "lowest_plasma_frequency_eV": 2.56, "highest_plasma_frequency_eV": 2.82, "resistivity_times_mean_free_path_along_best_axis_1e-16_ohm_m2": 29.8, "resistivity_times_mean_free_path_along_worst_axis_1e-16_ohm_m2": 32.0}, "ground_state": {"method": "r²SCAN", "program": "dft", "energy_above_hull_meV_per_atom": 112, "magnetic_order": "none"}, "notes_on_the_results": {"notes": ["The plasma frequency is 2.82 eV in the ab plane and 2.56 along c, with a root mean square of 2.74. On their own k-mesh, these sums have 0.28 states per eV and atom at the Fermi level.", "The resistivity times λ is 29.8 × 10⁻¹⁶ Ω m² in the ab plane and 32.0 along c, with a harmonic mean of 30.5."]}, "run_times": {"this_property": ["r²SCAN single point with band energies, 3 runs (7 atoms, 486 k-points): from 12 s (bands at 90 k-points) to 21 s (bands at 320 k-points) on 4 vCPUs (AMD EPYC), summing to 50 s.", "BoltzTraP2, band interpolation and Boltzmann transport, 2 runs (7 atoms, 3 bands): 6 s (220 irreducible k-points) and 8 s (90 irreducible k-points) on 4 vCPUs (AMD EPYC).", "Together these used 4.3 vCPU-minutes."]}}